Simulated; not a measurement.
{"material": "P2₁3 RuGe(100) on P6₃/mmc BaNiO₃(11-20)", "family": "junctions of semiconductors and insulators", "design": {"substrate": "BaNiO3", "film": "RuGe", "fit": 1}, "method": "One abrupt interface between two stoichiometric slabs in vacuum, at 0 K, with the film strained to the substrate. Indices are on the axes of each space group's standard setting. Each crystal was relaxed beforehand in r²SCAN+rVV10 in VASP. The learned potential PET-MAD ranked its faces and endings, and with D3 chose the arrangement, and but for magnetic metals and some other magnets set the film's thinning and inner displacements and each slab's far face, which DFT holds as they are. r²SCAN+rVV10 in our DFT code (PAW, 480 eV, dipole correction) relaxed up to 6 Å on each side of the interface, and the same atoms of each slab alone, for up to three pairs of endings. The values are those of the pair with the highest work of separation less the cost of its two cuts, which is the potential's less what the bare slabs gain in DFT. Band edges are those of the unstrained bulk crystals in HSE06, plus any spin–orbit shift from r²SCAN in VASP, lined up by the atoms' potentials in each slab's middle, and followed to the interface along any field there.", "check_against_measurements": {"summary": "The valence offsets were compared with published measurements on 103 pairs, whatever face was measured, and the conduction offsets on 40, many of them derived from measured gaps. They were 0.91 and 0.93 eV off (root mean square). Half of the valence offsets were within 0.38 eV, but 19 missed by over 1 eV, and the worst by 3.9 eV. Sorted afterwards, those with a face that is said to be made neutral by a partly filled plane, or with a warning of a field, did no better than predicting no change, and those with a gap of over 6 eV were about 1.2 eV off. The work and the dipole are unchecked. About a fifth of the library was added after this comparison: most of its magnets, ordered alloys and semimetals, every crystal of over 24 atoms, and those with Pr, Nd or a noble gas.", "properties": {"valence offset": {"bar": "missed, with a mean error in a change of 0.92 eV, against a bar of 0.35 and 1.76 for predicting no change", "least_change_taken_as_resolved": "0.95 eV"}, "conduction offset": {"bar": "missed, with a mean error in a change of 0.70 eV, against a bar of 0.35 and 1.42 for predicting no change", "least_change_taken_as_resolved": "0.95 eV"}}}, "warnings": ["Nothing tests how far the two crystals would react in time, or whether this interface could be grown. Other faces, endings or oxygen contents can give very different values."], "caution": "Some of these results are doubtful; see the notes after them.", "substrate": {"formula": "BaNiO3", "space_group": "P6_3/mmc", "lattice_lengths_A": [5.616, 5.616, 4.764], "face": "(11-20)", "cells_in_the_ending": 1, "outer_planes_before_relaxing": "O₂, Ba₂Ni₂O₂ at 1.2 Å, O₂ at 2.5 Å, O₂ at 2.8 Å", "on_the_relaxed_bare_face": "each element's outermost atom lies at a depth of 0.0 Å for O, 1.2 Å for Ni and 1.2 Å for Ba", "hse06_gap_eV": 3.2, "r2scan_rvv10_gap_without_spin_orbit_coupling_eV": 1.62, "spin_orbit_coupling_included": true, "bare_ionisation_energy_eV": 7.12, "bare_electron_affinity_eV": 3.93}, "film": {"formula": "RuGe", "space_group": "P2_13", "lattice_lengths_A": [4.843, 4.843, 4.843], "face": "(100)", "cells_in_the_ending": 1, "outer_planes_before_relaxing": "RuGe, RuGe at 1.1 Å, RuGe at 2.5 Å", "on_the_relaxed_bare_face": "each element's outermost atom lies at a depth of 0.0 Å for Ge and 0.1 Å for Ru", "note": "The lattice lengths are the unstrained crystal's, and the bare levels the strained film's.", "hse06_gap_eV": 0.55, "r2scan_rvv10_gap_without_spin_orbit_coupling_eV": 0.19, "spin_orbit_coupling_included": true, "bare_ionisation_energy_eV": 4.84, "bare_electron_affinity_eV": 4.29}, "fit": "2 cells of RuGe(100) on 1 of BaNiO₃(11-20), with [010] along [0001], in 46.3 Å² and 160 atoms; the film is strained by +0.4% and −1.6% in the plane and +1.5% along its normal", "values": {"valence_offset_eV": 2.51, "conduction_offset_eV": -0.14, "work_of_separation_J_per_m2": 1.31, "shortest_distance_across_A": 1.86, "interface_dipole_eV": 0.22, "alignment": "between types I and II, as the two conduction edges are nearly level"}, "standard_errors": {}, "definitions": {"valence_offset_eV": "The film's valence edge less the substrate's.", "conduction_offset_eV": "The film's conduction edge less the substrate's.", "work_of_separation_J_per_m2": "The energy to part the interface into two relaxed slabs, with the film still strained.", "shortest_distance_across_A": "The shortest distance between an atom of the substrate and one of the film.", "interface_dipole_eV": "How far joining raises the film's levels against the substrate's, from where a common vacuum level puts them."}, "search": ["the learned potential PET-MAD, with D3's dispersion, relaxed 32 placings, and has a work of separation of 1.63 J/m² for this one", "BaNiO₃ ends, before relaxing and in one cell of its face, in O₂, Ba₂Ni₂O₂ at 1.2 Å, O₂ at 2.5 Å, O₂ at 2.8 Å", "RuGe ends, before relaxing and in one cell of its face, in RuGe, RuGe at 1.1 Å, RuGe at 2.5 Å", "RuGe is chiral, and the search may have laid it in either hand"], "other_endings": [], "bonding": "shortest distance across 1.86 Å (Ge–O, the film's atom first); contacts within 1.17 times their covalent radii and 0.7 Å of both atoms' shortest: Ge–O 2.2 per nm² at 1.86 Å, Ru–O 6.5 per nm² at 2.11–2.21 Å, Ge–Ba 4.3 per nm² at 3.48–3.81 Å", "structure": {"cell_A": [[4.764, 0.0, 0.0], [0.0, 9.726, 0.0], [0.0, 0.0, 60.48]], "symbols": "O O Ba Ba Ni Ni O O O O O O Ba Ba Ni Ni O O O O O O Ba Ba Ni Ni O O O O O O Ba Ba Ni Ni O O O O O O Ba Ba Ni Ni O O O O O O Ba Ba Ni Ni O O O O O O Ba Ba Ni Ni O O O O O O Ba Ba Ni Ni O O O O Ru Ge Ge Ru Ru Ge Ge Ru Ru Ge Ge Ru Ru Ge Ge Ru Ru Ge Ge Ru Ru Ge Ge Ru Ru Ge Ge Ru Ru Ge Ge Ru Ru Ge Ge Ru Ru Ge Ge Ru Ru Ge Ge Ru Ru Ge Ge Ru Ru Ge Ge Ru Ru Ge Ge Ru Ru Ge Ge Ru Ru Ge Ge Ru Ru Ge Ge Ru Ru Ge Ge Ru Ru Ge Ge Ru Ru Ge Ge Ru", "substrate_atoms": 80, "positions_from_the_learned_potential_A": [[1.18, 9.01, 7.06], [3.56, 0.71, 7.06], [1.19, 6.75, 8.3], [3.56, 2.98, 8.31], [2.37, 0.0, 8.24], [4.75, 0.0, 8.24], [3.56, 8.26, 8.28], [1.18, 1.46, 8.28], [3.56, 0.74, 9.54], [1.18, 8.98, 9.54], [1.19, 4.15, 9.64], [3.57, 5.58, 9.64], [1.18, 1.58, 11.05], [3.57, 8.14, 11.05], [2.38, 4.86, 10.91], [0.0, 4.86, 10.91], [3.57, 3.42, 10.93], [1.19, 6.31, 10.93], [3.57, 5.57, 12.17], [1.19, 4.16, 12.17], [1.19, 9.01, 12.59], [3.57, 0.72, 12.59], [1.19, 6.48, 13.84], [3.57, 3.24, 13.84], [2.38, 0.0, 13.84], [0.0, 0.0, 13.84], [3.57, 8.28, 13.84], [1.19, 1.44, 13.84], [3.57, 0.72, 15.09], [1.19, 9.01, 15.09], [1.19, 4.14, 15.4], [3.57, 5.58, 15.4], [1.19, 1.62, 16.65], [3.57, 8.11, 16.65], [2.38, 4.86, 16.65], [0.0, 4.86, 16.65], [3.57, 3.42, 16.65], [1.19, 6.31, 16.65], [3.57, 5.58, 17.9], [1.19, 4.14, 17.9], [1.19, 9.01, 18.21], [3.57, 0.72, 18.21], [1.19, 6.48, 19.46], [3.57, 3.24, 19.46], [2.38, 0.0, 19.46], [0.0, 0.0, 19.46], [3.57, 8.28, 19.46], [1.19, 1.44, 19.46], [3.57, 0.72, 20.71], [1.19, 9.01, 20.71], [1.19, 4.14, 21.02], [3.57, 5.58, 21.02], [1.19, 1.62, 22.27], [3.57, 8.11, 22.27], [2.38, 4.86, 22.27], [0.0, 4.86, 22.27], [3.57, 3.42, 22.27], [1.19, 6.31, 22.27], [3.57, 5.58, 23.51], [1.19, 4.14, 23.51], [1.19, 9.03, 23.89], [3.57, 0.74, 23.89], [1.17, 6.44, 25.01], [3.62, 3.26, 25.03], [2.38, 0.02, 25.12], [4.76, 0.02, 25.13], [3.57, 8.29, 25.07], [1.19, 1.47, 25.14], [3.57, 0.74, 26.42], [1.18, 9.01, 26.41], [1.21, 4.07, 26.82], [3.58, 5.45, 26.71], [1.32, 1.7, 27.82], [3.46, 7.97, 27.6], [2.37, 4.93, 28.03], [0.02, 4.9, 28.03], [3.67, 3.34, 28.43], [1.17, 6.39, 27.82], [3.6, 5.82, 29.29], [1.19, 4.36, 29.37], [1.8, 3.54, 53.33], [1.07, 1.11, 53.42], [4.17, 3.52, 52.67], [3.37, 1.16, 52.44], [0.87, 0.05, 51.1], [1.88, 2.59, 51.01], [3.38, 0.2, 50.15], [4.39, 2.45, 49.99], [1.99, 3.66, 48.74], [1.01, 1.08, 48.52], [4.21, 3.51, 47.75], [3.25, 1.23, 47.53], [0.87, 9.69, 46.28], [1.83, 2.55, 46.06], [3.39, 0.12, 45.29], [4.36, 2.4, 45.08], [1.98, 3.66, 43.82], [1.01, 1.08, 43.6], [4.21, 3.51, 42.84], [3.25, 1.23, 42.62], [0.87, 9.69, 41.36], [1.83, 2.55, 41.15], [3.39, 0.12, 40.38], [4.36, 2.4, 40.16], [1.98, 3.66, 38.9], [1.01, 1.08, 38.69], [4.21, 3.51, 37.92], [3.25, 1.23, 37.71], [0.87, 9.69, 36.45], [1.83, 2.55, 36.23], [3.37, 0.13, 35.46], [4.37, 2.39, 35.27], [2.0, 3.63, 33.99], [1.0, 1.01, 33.83], [4.27, 3.41, 33.02], [3.23, 1.19, 32.85], [0.92, 0.06, 31.54], [1.71, 2.44, 31.29], [3.37, 0.07, 30.56], [4.04, 2.51, 30.33], [1.8, 8.4, 53.33], [1.07, 5.97, 53.42], [4.17, 8.38, 52.67], [3.37, 6.02, 52.44], [0.87, 4.91, 51.1], [1.88, 7.45, 51.01], [3.38, 5.06, 50.15], [4.39, 7.31, 49.99], [1.99, 8.52, 48.74], [1.01, 5.94, 48.52], [4.21, 8.37, 47.75], [3.25, 6.09, 47.53], [0.87, 4.83, 46.28], [1.83, 7.42, 46.06], [3.39, 4.98, 45.29], [4.36, 7.26, 45.08], [1.98, 8.52, 43.82], [1.01, 5.94, 43.6], [4.21, 8.37, 42.84], [3.25, 6.09, 42.62], [0.87, 4.83, 41.36], [1.83, 7.42, 41.15], [3.39, 4.98, 40.38], [4.36, 7.26, 40.16], [1.98, 8.52, 38.9], [1.01, 5.94, 38.69], [4.21, 8.37, 37.92], [3.25, 6.09, 37.71], [0.87, 4.83, 36.45], [1.83, 7.42, 36.23], [3.37, 5.0, 35.46], [4.37, 7.26, 35.23], [2.0, 8.48, 33.98], [0.97, 5.87, 33.79], [4.25, 8.36, 32.99], [3.22, 6.03, 32.85], [0.89, 4.78, 31.5], [1.89, 7.51, 31.34], [3.28, 4.76, 30.8], [4.33, 7.39, 30.64]], "relaxed_positions_A": [[1.18, 9.01, 7.06], [3.56, 0.71, 7.06], [1.19, 6.75, 8.3], [3.56, 2.98, 8.31], [2.37, 0.0, 8.24], [4.75, 0.0, 8.24], [3.56, 8.26, 8.28], [1.18, 1.46, 8.28], [3.56, 0.74, 9.54], [1.18, 8.98, 9.54], [1.19, 4.15, 9.64], [3.57, 5.58, 9.64], [1.18, 1.58, 11.05], [3.57, 8.14, 11.05], [2.38, 4.86, 10.91], [0.0, 4.86, 10.91], [3.57, 3.42, 10.93], [1.19, 6.31, 10.93], [3.57, 5.57, 12.17], [1.19, 4.16, 12.17], [1.19, 9.01, 12.59], [3.57, 0.72, 12.59], [1.19, 6.48, 13.84], [3.57, 3.24, 13.84], [2.38, 0.0, 13.84], [0.0, 0.0, 13.84], [3.57, 8.28, 13.84], [1.19, 1.44, 13.84], [3.57, 0.72, 15.09], [1.19, 9.01, 15.09], [1.19, 4.14, 15.4], [3.57, 5.58, 15.4], [1.19, 1.62, 16.65], [3.57, 8.11, 16.65], [2.38, 4.86, 16.65], [0.0, 4.86, 16.65], [3.57, 3.42, 16.65], [1.19, 6.31, 16.65], [3.57, 5.58, 17.9], [1.19, 4.14, 17.9], [1.19, 9.01, 18.21], [3.57, 0.72, 18.21], [1.19, 6.48, 19.46], [3.57, 3.24, 19.46], [2.38, 0.0, 19.46], [0.0, 0.0, 19.46], [3.57, 8.28, 19.46], [1.19, 1.44, 19.46], [3.57, 0.72, 20.71], [1.19, 9.01, 20.71], [1.19, 4.14, 21.02], [3.57, 5.58, 21.02], [1.19, 1.62, 22.27], [3.57, 8.11, 22.27], [2.38, 4.86, 22.27], [0.0, 4.86, 22.27], [3.57, 3.42, 22.27], [1.19, 6.31, 22.27], [3.57, 5.58, 23.51], [1.19, 4.14, 23.51], [1.2, 9.03, 23.85], [3.58, 0.75, 23.84], [1.17, 6.43, 25.06], [3.61, 3.26, 25.08], [2.39, 0.02, 25.08], [4.77, 0.02, 25.08], [3.58, 8.3, 25.04], [1.2, 1.46, 25.09], [3.58, 0.74, 26.35], [1.2, 9.02, 26.35], [1.23, 4.06, 26.75], [3.59, 5.47, 26.67], [1.34, 1.73, 27.81], [3.48, 7.97, 27.62], [2.39, 4.95, 27.99], [0.04, 4.91, 27.99], [3.72, 3.31, 28.39], [1.17, 6.42, 27.77], [3.61, 5.83, 29.29], [1.22, 4.38, 29.3], [1.78, 3.54, 53.31], [1.05, 1.11, 53.4], [4.15, 3.52, 52.65], [3.35, 1.16, 52.42], [0.84, 0.05, 51.08], [1.86, 2.59, 50.99], [3.36, 0.2, 50.13], [4.37, 2.45, 49.97], [1.97, 3.66, 48.72], [0.99, 1.08, 48.5], [4.19, 3.51, 47.73], [3.23, 1.23, 47.51], [0.84, 9.69, 46.26], [1.81, 2.55, 46.04], [3.37, 0.12, 45.27], [4.34, 2.4, 45.06], [1.96, 3.66, 43.8], [0.99, 1.08, 43.58], [4.19, 3.51, 42.82], [3.23, 1.23, 42.6], [0.84, 9.69, 41.34], [1.81, 2.55, 41.13], [3.37, 0.12, 40.36], [4.34, 2.4, 40.14], [1.96, 3.66, 38.88], [0.99, 1.08, 38.67], [4.19, 3.51, 37.9], [3.23, 1.23, 37.69], [0.84, 9.69, 36.43], [1.81, 2.55, 36.21], [3.36, 0.14, 35.43], [4.35, 2.4, 35.26], [1.97, 3.61, 33.98], [0.98, 1.0, 33.82], [4.23, 3.39, 33.0], [3.22, 1.17, 32.86], [0.93, 0.04, 31.55], [1.73, 2.4, 31.24], [3.38, 0.09, 30.57], [4.02, 2.49, 30.31], [1.78, 8.4, 53.31], [1.05, 5.97, 53.4], [4.15, 8.38, 52.65], [3.35, 6.02, 52.42], [0.84, 4.91, 51.08], [1.86, 7.45, 50.99], [3.36, 5.06, 50.13], [4.37, 7.31, 49.97], [1.97, 8.52, 48.72], [0.99, 5.94, 48.5], [4.19, 8.37, 47.73], [3.23, 6.09, 47.51], [0.84, 4.83, 46.26], [1.81, 7.41, 46.04], [3.37, 4.98, 45.27], [4.34, 7.26, 45.06], [1.96, 8.52, 43.8], [0.99, 5.94, 43.58], [4.19, 8.37, 42.82], [3.23, 6.09, 42.6], [0.84, 4.83, 41.34], [1.81, 7.41, 41.13], [3.37, 4.98, 40.36], [4.34, 7.26, 40.14], [1.96, 8.52, 38.88], [0.99, 5.94, 38.67], [4.19, 8.37, 37.9], [3.23, 6.09, 37.69], [0.84, 4.83, 36.43], [1.81, 7.41, 36.21], [3.36, 5.0, 35.43], [4.35, 7.26, 35.22], [1.97, 8.46, 33.98], [0.93, 5.85, 33.75], [4.21, 8.36, 32.98], [3.18, 6.03, 32.85], [0.9, 4.73, 31.46], [1.87, 7.51, 31.32], [3.31, 4.77, 30.78], [4.3, 7.41, 30.66]], "largest_force_eV_per_A": 0.035}, "notes_on_the_results": {"warnings": ["Alone, the slab of BaNiO₃ has states deep in its gap, as a face that isn't fully reconstructed does. Its bare levels, the dipole and the work may therefore be far from a real surface's, and so may the line-up where the crystals hardly bond.", "Alone, the slab of RuGe has states deep in its gap, as a face that isn't fully reconstructed does. Its bare levels, the dipole and the work may therefore be far from a real surface's, and so may the line-up where the crystals hardly bond."]}, "run_times": ["structure search with the learned potential PET-MAD and D3 (160 atoms): 252 s on 16 vCPUs (AMD EPYC).", "r²SCAN+rVV10 potentials and edges of a bulk crystal in our DFT code, 2 runs (8 to 10 atoms): 5 to 8 s each on 16 vCPUs (AMD EPYC).", "HSE06 band edges of a bulk crystal in our DFT code, 2 runs (8 to 10 atoms): 9 to 30 s each on 16 vCPUs (AMD EPYC, Intel Xeon).", "r²SCAN+rVV10 relaxation of a slab in our DFT code, 3 runs (80 to 160 atoms): 153 to 856 s each on 16 vCPUs (AMD EPYC).", "r²SCAN+rVV10 single point of a slab in our DFT code, 3 runs (80 to 160 atoms): 48 to 400 s each on 16 vCPUs (AMD EPYC)."]}